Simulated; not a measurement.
{"formula": "MgHf2O5", "space_group": "Cmcm", "property": "pair of antisites", "of": {"defect": "Hf and Mg on each other's sites", "charge": 0}, "method": {"name": "r²SCAN supercell, relaxed in a fixed cell", "program": "dft", "known_error": "It wasn't checked against measurement; in our tests larger cells changed it by up to 0.52 eV, and may change it by more where the two atoms aren't neighbours or leave their sites."}, "notes": ["Two nearby atoms of unlike elements, from among Hf and Mg, were exchanged in a supercell of 80 atoms that repeats every 10.3 Å, and all atoms were relaxed in the fixed cell.", "Only the neutral defect was calculated, though in a crystal with a gap a charged one may cost less.", "The values leave out spin–orbit coupling.", "The remaining notes are on the crystal's structure and ground state.", "The gap in r²SCAN is typically 20 to 30% too narrow, by our tests."], "structure": {"cell": {"a": 3.953, "b": 10.297, "c": 10.407}, "sites": [["Mg", "4c", 0, 0.1854, 0.25], ["Hf", "8f", 0, 0.1369, 0.5684], ["O", "4c", 0, 0.7717, 0.25], ["O", "8f", 0, 0.0491, 0.1136], ["O", "8f", 0, 0.3063, 0.0672]], "relaxed_in": "r²SCAN", "starting_structure": "a guess, made by putting other elements into another crystal's structure, and relaxing or resizing it with learned potentials"}, "values": {"energy_to_exchange_two_nearby_atoms_eV": 0.71}, "ground_state": {"method": "r²SCAN", "program": "dft", "energy_above_hull_meV_per_atom": 42, "magnetic_order": "none"}, "notes_on_the_results": {"notes": ["The cheapest pair is Hf–Mg (3.35 Å), whose exchange takes 0.71 eV.", "The mean distance to the atoms that were nearest to each site goes from 2.06 to 2.08 Å with Mg on Hf's site (5 O, which end at 1.96 to 2.22 Å) and from 2.08 to 2.04 Å with Hf on Mg's site (4 O).", "The crystal's gap in r²SCAN is 5.42 eV, and the swap leaves no level deep in it, and no free electrons or holes. Its filled levels lie up to about 0.1 eV above the valence band.", "A learned potential (PET-OMat) gave DFT its first guesses, and found no other low minimum by pushing the atoms around this pair, leaving aside any in which it goes back. Also relaxed: Hf–Mg (3.29 Å), 0.16 eV higher."]}, "run_times": {"this_property": ["The learned potential PET-OMat, relaxations of a supercell with an antisite pair (80 atoms, 2 defect positions): 35 s on 16 vCPUs (Intel Xeon).", "r²SCAN relaxation in a fixed cell, 3 runs (80 atoms, 6 k-points, 5 steps): 29 to 35 s each on 16 vCPUs (AMD EPYC), summing to 95 s.", "r²SCAN single point, 5 runs (80 atoms): from 38 s (6 k-points, spin-polarised) to 68 s (3×3×3 k-mesh) on 16 vCPUs (AMD EPYC), summing to 4.2 min.", "r²SCAN single point, 2 runs (16 atoms): 11 s (30 k-points) and 17 s (135 k-points) on 4 vCPUs (AMD EPYC).", "Together these used 1.7 vCPU-hours.", "Its runs, timed or not, include those on the perfect crystal."]}}